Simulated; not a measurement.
{"material": "Fm-3m Pd(111) on P6₃mc ZnS(0001)A [4H polytype]", "family": "metals on semiconductors and insulators", "design": {"substrate": "ZnS P6_3mc", "film": "Pd", "fit": 1}, "method": "One abrupt interface between two stoichiometric slabs in vacuum, at 0 K, with the film strained to the substrate. Indices are on the axes of each space group's standard setting. Each crystal was relaxed beforehand in r²SCAN+rVV10 in VASP. The learned potential PET-MAD ranked its faces and endings, and with D3 chose the arrangement, and but for magnetic metals and some other magnets set the film's thinning and inner displacements and each slab's far face, which DFT holds as they are. r²SCAN+rVV10 in our DFT code (PAW, 480 eV, dipole correction) relaxed up to 6 Å on each side of the interface, and the same atoms of each slab alone, for up to three pairs of endings. The values are those of the pair with the highest work of separation less the cost of its two cuts, which is the potential's less what the bare slabs gain in DFT. Band edges are those of the unstrained bulk crystals in HSE06, plus any spin–orbit shift from r²SCAN in VASP, lined up by the atoms' potentials in each slab's middle, and followed to the interface along any field there.", "check_against_measurements": {"summary": "The barriers were compared with published measurements on 249 pairs, whatever face was measured and with a pair's two barriers related by its measured gap, and were 0.45 eV off for electrons and 0.53 for holes (root mean square), with the largest misses on wide gaps. Their differences between two substrates under one metal beat predicting none, though for electrons only narrowly without the gaps of over 5 eV, but those between two metals on one substrate didn't: they were 0.44 eV off against 0.38, though 70% of those measured at 0.2 eV or more had the right sign. The works were compared with those of 62 pairs, mostly from liquid drops on ceramics or glass and then raised by 28% (the median by which the solid metals' calculated surface energies exceed their liquids' measured surface tensions), and were 0.76 J/m² too high on average, most of all on nitrides, SiC and diamond, and their differences were worse than predicting none (1.04 against 0.54 J/m²). The dipole is unchecked. Where two metals' barriers were calculated to differ by 0.65 eV or more, the measured difference was typically a third of that, so a ranking of metals is the calculation's, and may not hold in real contacts. The 25 electron barriers that were calculated at 0.6 eV or less, with 1.5 eV or more for holes, were 0.5 eV too low on average. About a fifth of the library was added after this comparison: most of its magnets, ordered alloys and semimetals, every crystal of over 24 atoms, and those with Pr, Nd or a noble gas. Eleven electron barriers with those metals, seven of them Cr's, were then 0.77 eV off, or 0.43 without Cr on BN, which was 2.2 eV too low. Three more were stopped unfinished.", "properties": {"electron barrier": {"bar": "missed, with an error in a change of substrate of 0.63 eV, against a bar of 0.40 and 1.31 for predicting no change", "least_change_taken_as_resolved": "0.65 eV"}, "hole barrier": {"bar": "missed, with an error in a change of substrate of 0.80 eV, against a bar of 0.40 and 1.71 for predicting no change", "least_change_taken_as_resolved": "0.8 eV"}}, "failed": {"a barrier's change between two metals on one substrate": "an error of 0.44 eV, against a bar of 0.40 and 0.38 for predicting no change", "work of separation": "an error in a change of 1.04 J/m², against a bar of 0.45 and 0.54 for predicting no change"}}, "warnings": ["Nothing tests how far the two crystals would react in time, or whether this interface could be grown. Other faces, endings or oxygen contents can give very different values."], "caution": "Some of these results are doubtful; see the notes after them.", "substrate": {"formula": "ZnS", "space_group": "P6_3mc", "lattice_lengths_A": [3.796, 3.796, 12.425], "face": "(0001)A", "cells_in_the_ending": 4, "outer_planes_before_relaxing": "S, Zn₄ at 2.3 Å", "on_the_relaxed_bare_face": "each element's outermost atom lies at a depth of 0.0 Å for S and 1.4 Å for Zn", "hse06_gap_eV": 3.44, "r2scan_rvv10_gap_without_spin_orbit_coupling_eV": 2.73, "spin_orbit_coupling_included": true, "bare_ionisation_energy_eV": 6.93, "bare_electron_affinity_eV": 3.48}, "film": {"formula": "Pd", "space_group": "Fm-3m", "lattice_lengths_A": [3.897, 3.897, 3.897], "face": "(111)", "cells_in_the_ending": 1, "outer_planes_before_relaxing": "Pd, Pd at 2.3 Å", "note": "The lattice lengths are the unstrained crystal's, and the bare levels the strained film's.", "bare_work_function_eV": 5.21}, "fit": "7 cells of Pd(111) on 4 of ZnS(0001)A, with [3-1-2] along [11-20], in 49.9 Å² and 106 atoms; the film is strained by +4.1% and +4.1% in the plane and −3.6% along its normal", "values": {"electron_barrier_eV": 1.99, "hole_barrier_eV": 1.46, "work_of_separation_J_per_m2": 2.08, "shortest_distance_across_A": 2.14, "interface_dipole_eV": -0.26}, "standard_errors": {"work_of_separation_J_per_m2": 0.01, "electron_barrier_eV": 0.03, "hole_barrier_eV": 0.03, "interface_dipole_eV": 0.04, "shortest_distance_across_A": 0.02}, "definitions": {"electron_barrier_eV": "The substrate's conduction edge less the Fermi level.", "hole_barrier_eV": "The Fermi level less the substrate's valence edge.", "work_of_separation_J_per_m2": "The energy to part the interface into two relaxed slabs, with the film still strained.", "shortest_distance_across_A": "The shortest distance between an atom of the substrate and one of the film.", "interface_dipole_eV": "How far joining raises the film's levels against the substrate's, from where a common vacuum level puts them.", "standard_errors": "Rough allowances for tied endings, a field in a slab, charge in r²SCAN's bands or a semimetal's gap on the k-mesh. They aren't statistical, and leave out the method's own error."}, "search": ["the learned potential PET-MAD, with D3's dispersion, relaxed 32 placings of 2 pairs of endings, and has a work of separation of 2.11 J/m² for this one", "ZnS(0001)A is made neutral by a partly filled outer plane, and ends, before relaxing and in 4 cells of its face, in S, Zn₄ at 2.3 Å", "this ZnS is the 4H polytype, with four planes of anions to a repeat"], "other_endings": ["in the same DFT with ZnS ending in another arrangement of the same planes, which ranks 0.03 J/m² behind: electron barrier 2.04 eV, hole barrier 1.40 eV, dipole −0.34 eV and work of separation 2.09 J/m², with a bare ionisation energy of 6.96 eV for ZnS and Pd–S nearest across (its joined cell's furthest atom, of S, moved 2.30 Å; less sure, for a rearranged joined cell and a rearranged bare slab)", "another pair of endings ties with the first, in this ranking or in the potential's alone, so its values could have come first"], "bonding": "shortest distance across 2.14 Å (Pd–S, the film's atom first); contacts within 1.17 times their covalent radii and 0.7 Å of both atoms' shortest: Pd–S 8.0 per nm² at 2.14–2.38 Å, Pd–Zn 18.0 per nm² at 2.52–2.95 Å", "structure": {"cell_A": [[7.592, 0.0, 0.0], [-3.796, 6.575, 0.0], [0.0, 0.0, 50.4]], "symbols": "S S S Zn Zn Zn Zn S S S S Zn Zn Zn Zn S S S S Zn Zn Zn Zn S S S S Zn Zn Zn Zn S S S S Zn Zn Zn Zn S S S S Zn Zn Zn Zn S S S S Zn Zn Zn Zn S S S S Zn Zn Zn Zn S Pd Pd Pd Pd Pd Pd Pd Pd Pd Pd Pd Pd Pd Pd Pd Pd Pd Pd Pd Pd Pd Pd Pd Pd Pd Pd Pd Pd Pd Pd Pd Pd Pd Pd Pd Pd Pd Pd Pd Pd Pd Pd", "substrate_atoms": 64, "positions_from_the_learned_potential_A": [[1.86, 5.5, 7.29], [3.79, 2.16, 7.29], [-1.86, 5.51, 7.29], [3.79, 6.14, 8.22], [5.31, 3.52, 8.22], [3.8, 0.01, 8.17], [2.28, 3.52, 8.23], [-0.0, 0.02, 10.49], [-1.89, 3.28, 10.49], [3.8, 0.0, 10.52], [1.88, 3.28, 10.49], [5.68, 1.09, 11.27], [3.79, 4.39, 11.29], [1.91, 1.09, 11.27], [-0.0, 4.41, 11.27], [5.69, 1.1, 13.61], [3.8, 4.38, 13.61], [1.9, 1.1, 13.61], [0.0, 4.38, 13.61], [0.0, 0.0, 14.39], [-1.9, 3.29, 14.39], [0.0, 6.57, 14.39], [1.9, 3.29, 14.39], [0.0, 0.0, 16.71], [-1.9, 3.29, 16.71], [0.0, 6.57, 16.71], [1.9, 3.29, 16.71], [1.9, 5.48, 17.49], [3.8, 2.19, 17.49], [-1.9, 5.48, 17.49], [0.0, 2.19, 17.49], [1.9, 5.48, 19.82], [3.8, 2.19, 19.82], [-1.9, 5.48, 19.82], [0.0, 2.19, 19.82], [0.0, 0.0, 20.6], [-1.9, 3.29, 20.6], [0.0, 6.57, 20.6], [1.9, 3.29, 20.6], [0.0, 0.0, 22.92], [-1.9, 3.29, 22.92], [0.0, 6.57, 22.92], [1.9, 3.29, 22.92], [5.69, 1.1, 23.7], [3.8, 4.38, 23.7], [1.9, 1.1, 23.7], [0.0, 4.38, 23.7], [5.7, 1.08, 26.03], [3.79, 4.38, 26.0], [1.9, 1.11, 26.03], [-0.02, 4.38, 26.03], [-3.78, 6.55, 26.8], [5.67, 3.28, 26.8], [-0.0, 6.57, 26.79], [1.9, 3.31, 26.8], [-3.72, 6.51, 29.12], [5.61, 3.24, 29.12], [-0.0, 6.56, 29.14], [1.91, 3.37, 29.13], [1.92, 5.59, 30.04], [3.68, 2.13, 30.04], [-1.81, 5.39, 30.05], [-0.0, 2.18, 29.56], [-0.04, 2.2, 31.99], [3.74, 4.38, 43.11], [-2.22, 4.06, 40.95], [-0.59, 3.75, 38.81], [3.74, 4.38, 36.7], [-2.25, 4.1, 34.57], [-2.91, 5.75, 32.32], [1.03, 3.44, 43.11], [2.66, 3.12, 40.95], [4.29, 2.81, 38.81], [1.01, 3.42, 36.64], [2.7, 3.13, 34.57], [2.09, 4.51, 32.33], [3.2, 1.56, 43.11], [4.83, 1.24, 40.95], [6.45, 0.93, 38.81], [3.2, 1.55, 36.68], [4.78, 1.24, 34.5], [4.47, 2.88, 32.33], [5.91, 2.5, 43.11], [-0.05, 2.18, 40.95], [1.57, 1.87, 38.81], [5.94, 2.48, 36.64], [-0.05, 2.19, 34.36], [-0.79, 4.18, 32.32], [0.49, 0.62, 43.11], [2.12, 0.3, 40.95], [-0.05, 6.57, 38.81], [0.49, 0.65, 36.64], [2.16, 0.26, 34.49], [2.05, 1.83, 32.3], [-1.14, 5.32, 43.11], [0.49, 5.0, 40.95], [2.12, 4.69, 38.81], [-1.13, 5.32, 36.68], [0.52, 5.06, 34.5], [-0.04, 6.57, 32.02], [1.57, 6.26, 43.11], [3.2, 5.94, 40.95], [-2.76, 5.63, 38.81], [1.57, 6.26, 36.68], [3.19, 5.9, 34.56], [6.2, 0.56, 32.3]], "relaxed_positions_A": [[1.86, 5.5, 7.29], [3.79, 2.16, 7.29], [-1.86, 5.51, 7.29], [3.79, 6.14, 8.22], [5.31, 3.52, 8.22], [3.8, 0.01, 8.17], [2.28, 3.52, 8.23], [-0.0, 0.02, 10.49], [-1.89, 3.28, 10.49], [3.8, 0.0, 10.52], [1.88, 3.28, 10.49], [5.68, 1.09, 11.27], [3.79, 4.39, 11.29], [1.91, 1.09, 11.27], [-0.0, 4.41, 11.27], [5.69, 1.1, 13.61], [3.8, 4.38, 13.61], [1.9, 1.1, 13.61], [0.0, 4.38, 13.61], [0.0, 0.0, 14.39], [-1.9, 3.29, 14.39], [0.0, 6.57, 14.39], [1.9, 3.29, 14.39], [0.0, 0.0, 16.71], [-1.9, 3.29, 16.71], [0.0, 6.57, 16.71], [1.9, 3.29, 16.71], [1.9, 5.48, 17.49], [3.8, 2.19, 17.49], [-1.9, 5.48, 17.49], [0.0, 2.19, 17.49], [1.9, 5.48, 19.82], [3.8, 2.19, 19.82], [-1.9, 5.48, 19.82], [0.0, 2.19, 19.82], [0.0, 0.0, 20.6], [-1.9, 3.29, 20.6], [0.0, 6.57, 20.6], [1.9, 3.29, 20.6], [0.0, 0.0, 22.92], [-1.9, 3.29, 22.92], [0.0, 6.57, 22.92], [1.9, 3.29, 22.92], [5.69, 1.1, 23.7], [3.8, 4.38, 23.7], [1.9, 1.1, 23.7], [0.0, 4.38, 23.7], [5.7, 1.08, 26.03], [3.79, 4.38, 26.0], [1.9, 1.1, 26.03], [-0.02, 4.38, 26.03], [-3.78, 6.55, 26.8], [5.66, 3.28, 26.8], [-0.0, 6.57, 26.8], [1.91, 3.31, 26.8], [-3.73, 6.51, 29.12], [5.6, 3.25, 29.11], [-0.01, 6.56, 29.14], [1.91, 3.37, 29.12], [1.91, 5.58, 30.07], [3.69, 2.14, 30.07], [-1.82, 5.4, 30.07], [-0.01, 2.19, 29.56], [-0.04, 2.19, 31.98], [3.75, 4.38, 43.12], [-2.21, 4.06, 40.96], [-0.59, 3.75, 38.82], [3.75, 4.37, 36.72], [-2.25, 4.1, 34.59], [-2.91, 5.75, 32.33], [1.04, 3.44, 43.12], [2.67, 3.12, 40.96], [4.29, 2.81, 38.82], [1.0, 3.42, 36.65], [2.71, 3.13, 34.59], [2.1, 4.5, 32.34], [3.21, 1.56, 43.12], [4.83, 1.24, 40.96], [6.46, 0.93, 38.82], [3.2, 1.54, 36.69], [4.77, 1.24, 34.51], [4.47, 2.89, 32.34], [5.92, 2.5, 43.12], [-0.05, 2.18, 40.96], [1.58, 1.87, 38.82], [5.94, 2.47, 36.65], [-0.04, 2.19, 34.36], [-0.78, 4.18, 32.32], [0.5, 0.62, 43.12], [2.12, 0.3, 40.96], [-0.05, 6.57, 38.82], [0.5, 0.65, 36.65], [2.16, 0.26, 34.51], [2.05, 1.83, 32.31], [-1.13, 5.32, 43.12], [0.5, 5.0, 40.96], [2.12, 4.69, 38.82], [-1.12, 5.32, 36.69], [0.52, 5.06, 34.52], [-0.04, 6.57, 32.05], [1.58, 6.25, 43.12], [3.21, 5.94, 40.96], [-2.76, 5.63, 38.82], [1.57, 6.26, 36.69], [3.19, 5.9, 34.59], [6.19, 0.56, 32.31]], "largest_force_eV_per_A": 0.02}, "notes_on_the_results": {"known_limit": "Against measurements of liquid metals on crystals with a gap, this method's works of separation did worse than predicting no change. They are those of ideal, clean faces, and can be many times the measured ones, above all on diamond, SiC and nitrides. ", "warnings": ["ZnS's bare levels, and so the dipole, are those of its partly filled plane, and may be far from a real surface's. So may the line-up, where the crystals hardly bond.", "Alone, the slab of ZnS has rearranged, moving an atom of S by 2.3 Å. Its bare levels are that slab's, and the work is measured against it."]}, "run_times": ["structure search with the learned potential PET-MAD and D3 (106 atoms): 234 s on 16 vCPUs (AMD EPYC).", "r²SCAN+rVV10 potentials and edges of a bulk crystal in our DFT code (8 atoms): 7 s on 16 vCPUs (AMD EPYC).", "HSE06 band edges of a bulk crystal in our DFT code (8 atoms): 20 s on 16 vCPUs (Intel Xeon).", "r²SCAN+rVV10 relaxation of a slab in our DFT code, 5 runs (42 to 106 atoms): 40 to 486 s each on 16 vCPUs (AMD EPYC, Intel Xeon).", "r²SCAN+rVV10 single point of a slab in our DFT code, 2 runs (106 atoms): 221 to 223 s each on 60 vCPUs (Intel Xeon).", "r²SCAN+rVV10 single point of a slab in our DFT code, 3 runs (42 to 64 atoms): 85 to 97 s each on 16 vCPUs (AMD EPYC)."]}